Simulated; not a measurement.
{"formula": "Ti2AgAl3", "space_group": "R-3m", "property": "magnetic ordering temperature, exchange couplings and magnons", "method": {"name": "r²SCAN linear response, with a classical Monte Carlo", "program": "The DFT code and UppASD 6.0.2"}, "notes": ["The spins are turned slightly, with all the electrons free to relax, and the energy is mapped on E = −Σ J e·e over pairs of unit vectors, so a positive J favours parallel spins.", "The Curie–Weiss temperature is much rougher than an ordering temperature, and can have the wrong sign where couplings compete.", "A coupling's neighbours are the number of such pairs that an atom of its first site has, on average.", "The remaining notes are on the crystal's structure and ground state.", "r²SCAN can give a metal moments that are too large, or that the real one lacks, and can choose the wrong order."], "caution": "Some of these results are doubtful; see the notes after them.", "structure": {"cell": {"a": 5.231, "c": 12.339}, "sites": [["Ti", "6c", 0, 0, 0.3807], ["Ag", "3a", 0, 0, 0], ["Al", "9d", 0.5, 0, 0.5]], "relaxed_in": "r²SCAN", "starting_structure": "a guess, made by putting other elements into a known structure and scaling its cell"}, "values": {"curie_temperature_K": 238, "mean_field_temperature_K": 344, "curie_weiss_temperature_K": 344, "model_keeps_the_order": true, "magnon_bandwidth_meV": 306, "spin_wave_stiffness_meV_Å2": 716, "exchange_stiffness_pJ_per_m": 5.5, "mean_spins_with_what_they_induce_μB": {"Ti": 0.93}, "chief_couplings": [{"pair": "Ti–Ti", "distance_Å": 2.94, "neighbours": 1, "J_meV": 37.7}, {"pair": "Ti–Ti", "distance_Å": 3.24, "neighbours": 3, "J_meV": 5.2}, {"pair": "Ti–Ti", "distance_Å": 5.1, "neighbours": 6, "J_meV": 6.6}, {"pair": "Ti–Ti", "distance_Å": 5.23, "neighbours": 6, "J_meV": 1.0}, {"pair": "Ti–Ti", "distance_Å": 6.0, "neighbours": 6, "J_meV": -2.0}, {"pair": "Ti–Ti", "distance_Å": 6.09, "neighbours": 3, "J_meV": -1.7}, {"pair": "Ti–Ti", "distance_Å": 7.68, "neighbours": 3, "J_meV": -2.1}]}, "ground_state": {"method": "r²SCAN", "program": "dft", "energy_above_hull_meV_per_atom": 63, "magnetic_order": "ferromagnetic"}, "notes_on_the_results": {"notes": ["In this calculation it is a metal.", "All of one atom's couplings add up to: Ti +88.8 meV. The model fades them out between 12 and 24 Å, and each sum is of the faded ones, though the chief couplings are given whole.", "In the model this order is stable against every small turn, so no spiral, canting or other order lies lower.", "Moments this small change their size as they turn, which the model leaves out, so the temperatures may be wrong by a factor of two or more.", "The magnons are from linear spin-wave theory without anisotropy. Their stiffness is the geometric mean of three principal values that run from 550 to 1200 meV Å². The higher magnons would be broadened by the electrons' spin flips. The model holds these small moments at a fixed size, so its magnons may be far off.", "The response is on a k-mesh of 1,024 points, with a smearing of 0.1 eV.", "A metal's distant couplings converge slowly. In our test on 142 metals of up to 16 atoms, by the force theorem, a k-mesh 1.5 times as fine, with the couplings faded out by 36 Å, changed the mean-field temperature by a median 1%. It changed those stiffnesses and magnon speeds that we would give as values by a median 3%, and one in ten by over 14%, and it reversed the order's stability against small turns in 9 of the metals."]}, "run_times": {"this_property": ["r²SCAN single point (6 atoms, 175 k-points, spin-polarised, light settings): 6 s on 4 vCPUs (AMD EPYC).", "r²SCAN single point with exchange couplings (6 atoms, 1,024 k-points, spin-polarised): 4.3 min on 4 vCPUs (Intel Xeon).", "UppASD, classical Heisenberg Monte Carlo temperature scan with the model's ground state and spin waves (2 spins and 1,194 couplings per cell, supercells of some thousands of spins): 4.3 min on 4 vCPUs (AMD EPYC).", "Together these used 35 vCPU-minutes."]}}